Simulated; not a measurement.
{"formula": "BaTa(BF4)F6", "space_group": "P2/c", "property": "Bader charges", "method": {"name": "r²SCAN, with Bader's analysis of the density", "program": "our DFT code", "known_error": "In our tests on over 100 crystals, our DFT code's and VASP's mean charges of an element differed by 0.01 e in the median, and by about 0.3 e at most, in perchlorates, where our DFT code's match a calculation with all the electrons."}, "notes": ["Sites are numbered by element in the order of the structure's list, and are given only where an element's atoms differ by 0.05 e or more.", "A Bader charge is not an oxidation state: in a salt it's usually smaller, and in an alloy it also counts how the atoms share the space.", "Our own script averages the atoms' charges, and gives any maximum of the density on a bond between two like atoms of a non-metal or metalloid to those atoms.", "The values leave out spin–orbit coupling.", "The remaining notes are on the crystal's structure and ground state.", "The gap of a halide in r²SCAN is typically 25 to 35% too narrow, by our tests.", "With spin–orbit coupling a gap in r²SCAN is usually too narrow, so it needn't be nearer the real one than the gap without."], "caution": "The crystal's structure or ground state is in some doubt; see the notes after the results.", "values": {"mean_charges_e": {"Ba": 1.81, "Ta": 3.3, "B": 2.52, "F": -0.76}, "charges_of_unlike_sites_e": {"F1": -0.86, "F2": -0.71, "F3": -0.85, "F4": -0.72, "F5": -0.72, "F6": -0.7, "F7": -0.65, "F8": -0.86, "F9": -0.86, "F10": -0.71}, "mean_basin_volumes_Å3": {"Ba": 24.0, "Ta": 8.7, "B": 1.0, "F": 16.0}}, "structure": {"cell": {"a": 8.903, "b": 9.073, "c": 10.365, "beta": 91.16}, "sites": [["Ba", "4g", 0.2424, 0.1958, 0.0248], ["Ta", "4g", 0.26, 0.3157, 0.4523], ["B", "2e", 0, 0.9368, 0.25], ["B", "2f", 0.5, 0.948, 0.25], ["F", "4g", 0.0423, 0.0263, 0.1463], ["F", "4g", 0.0469, 0.3088, 0.4763], ["F", "4g", 0.1202, 0.1516, 0.7902], ["F", "4g", 0.2206, 0.3039, 0.2686], ["F", "4g", 0.2519, 0.4737, 0.9334], ["F", "4g", 0.2652, 0.1063, 0.467], ["F", "4g", 0.2943, 0.3458, 0.6283], ["F", "4g", 0.3817, 0.038, 0.2062], ["F", "4g", 0.452, 0.14, 0.8518], ["F", "4g", 0.4708, 0.3141, 0.4198]], "relaxed_in": "r²SCAN", "starting_structure": "a guess, made by putting other elements into another crystal's structure, and relaxing or resizing it with learned potentials"}, "ground_state": {"method": "r²SCAN", "program": "our DFT code", "energy_above_hull_meV_per_atom": 0, "magnetic_order": "none"}, "notes_on_the_results": {"notes": ["The basins leave out 7% of the cell, where the density is under 0.001 electrons per bohr³.", "The remaining notes are on the crystal's structure and ground state.", "The crystal's relaxation began in space group P-1 with 52 atoms in the primitive cell, and ended within 0.03 Å of the higher symmetry of space group P2/c.", "The ground state's band edges weren't searched for again with spin–orbit coupling, so its gap with that may be too wide."]}, "run_times": {"this_property": ["Our DFT code, r²SCAN single point with Bader charges (52 atoms, 48 k-points): 59 s on 16 vCPUs (AMD EPYC)."]}}